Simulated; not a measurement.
{"series": "added HF, on bare bixbyite In₂O₃(111)", "what_changes": "the coverage", "about": "These values are gathered from the members' own records, and the series may have further members that aren't given here. A pair of members is compared in the methods that have both. The methods disagree on it if two put it in opposite orders, each by more than any stated margin, and it's otherwise too close to tell if one is within that margin. Signs are counted likewise. A percentage is null where the mean size is within the margin. Agreement between methods doesn't show that they're right.", "quantities": [{"quantity": "the mean energy of HF(g) → HF(surface, split or whole), in eV", "methods_and_checks": ["r²SCAN+rVV10, on the lowest structures that a search on learned potentials and DFT's relaxations found. A mean or a change counts from the starting surface. RPBE, rev-vdW-DF2 and HSE06 are single points on the r²SCAN+rVV10 structures and lattice, and of those only rev-vdW-DF2 has dispersion. The cell keeps the untreated lattice, so a modified layer can be strained. Energies have no zero-point, thermal or spin–orbit terms, and none is a barrier. These values haven't been checked against measurements."], "members": [{"member": "0.6 per nm², or 1 for each (1×1) cell of the unreconstructed face", "note": "The added atoms lie on the surface, and break none of its back bonds. Still whole: 0 of the 1 HF.", "r²SCAN+rVV10": -2.17, "RPBE": -1.5, "rev-vdW-DF2": -1.86, "HSE06": -1.85}, {"member": "1.7 per nm², or 3 for each (1×1) cell of the unreconstructed face", "note": "The added atoms lie on the surface, and break none of its back bonds. Still whole: 0 of the 3 HF.", "r²SCAN+rVV10": -2.05, "RPBE": -1.42, "rev-vdW-DF2": -1.75, "HSE06": -1.74}, {"member": "3.4 per nm², or 6 for each (1×1) cell of the unreconstructed face", "note": "Back bonds broken in the cell: 3. Added atoms that lie beneath a neighbour, other than H on N, O or a halogen: 0. Still whole: 0 of the 6 HF. Formed, and still on the surface: 1 H₂O (1 bonded to an atom of the surface).", "r²SCAN+rVV10": -1.73, "RPBE": -1.03, "rev-vdW-DF2": -1.42, "HSE06": -1.43}, {"member": "5.1 per nm², or 9 for each (1×1) cell of the unreconstructed face", "note": "Back bonds broken in the cell: 6. Added atoms that lie beneath a neighbour, other than H on N, O or a halogen: 1. Still whole: 0 of the 9 HF. New bonds among the surface's own atoms: 2 In–O.", "r²SCAN+rVV10": -1.61, "RPBE": -0.88, "rev-vdW-DF2": -1.29, "HSE06": -1.3}, {"member": "6.8 per nm², or 12 for each (1×1) cell of the unreconstructed face", "note": "Back bonds broken in the cell: 10. Added atoms that lie beneath a neighbour, other than H on N, O or a halogen: 0. Still whole: 0 of the 12 HF. Formed, and still on the surface: 5 H₂O (5 bonded to an atom of the surface).", "r²SCAN+rVV10": -1.57, "RPBE": -0.87, "rev-vdW-DF2": -1.28, "HSE06": -1.26}, {"member": "10.1 per nm², or 18 for each (1×1) cell of the unreconstructed face", "note": "Back bonds broken in the cell: 13. Added atoms that lie beneath a neighbour, other than H on N, O or a halogen: 1. Still whole: 1 of the 18 HF. Formed, and still on the surface: 6 H₂O (5 bonded to an atom of the surface).", "r²SCAN+rVV10": -1.42, "RPBE": -0.71, "rev-vdW-DF2": -1.13, "HSE06": -1.11}], "agreement": {"margin": 0.03, "all methods": {"on_each_member's_sign": {"agree": 6, "disagree": 0}, "on_each_pair's_order": {"agree": 14, "disagree": 0, "too_close_to_tell": 1}}, "RPBE against r²SCAN+rVV10": {"on_each_member's_sign": {"agree": 6, "disagree": 0}, "on_each_pair's_order": {"agree": 14, "disagree": 0, "too_close_to_tell": 1}, "mean_difference": 0.69, "mean_absolute_difference_as_percent_of_the_mean_size": 39.2, "mean_absolute_difference_in_changes_between_members_as_percent_of_their_mean_size": 11.7}, "rev-vdW-DF2 against r²SCAN+rVV10": {"on_each_member's_sign": {"agree": 6, "disagree": 0}, "on_each_pair's_order": {"agree": 14, "disagree": 0, "too_close_to_tell": 1}, "mean_difference": 0.303, "mean_absolute_difference_as_percent_of_the_mean_size": 17.3, "mean_absolute_difference_in_changes_between_members_as_percent_of_their_mean_size": 4.1}, "HSE06 against r²SCAN+rVV10": {"on_each_member's_sign": {"agree": 6, "disagree": 0}, "on_each_pair's_order": {"agree": 15, "disagree": 0}, "mean_difference": 0.31, "mean_absolute_difference_as_percent_of_the_mean_size": 17.6, "mean_absolute_difference_in_changes_between_members_as_percent_of_their_mean_size": 1.9}}}, {"quantity": "the rise of the vacuum level over the slab's inside, in eV", "methods_and_checks": [{"for": ["0.6 per nm², or 1 for each (1×1) cell of the unreconstructed face", "1.7 per nm², or 3 for each (1×1) cell of the unreconstructed face"], "about": "r²SCAN+rVV10, on the lowest structures that a search on learned potentials and DFT's relaxations found. A mean or a change counts from the starting surface. RPBE, rev-vdW-DF2 and HSE06 are single points on the r²SCAN+rVV10 structures and lattice, and of those only rev-vdW-DF2 has dispersion. The cell keeps the untreated lattice, so a modified layer can be strained. Energies have no zero-point, thermal or spin–orbit terms, and none is a barrier. These values haven't been checked against measurements."}, {"for": ["3.4 per nm², or 6 for each (1×1) cell of the unreconstructed face", "5.1 per nm², or 9 for each (1×1) cell of the unreconstructed face", "6.8 per nm², or 12 for each (1×1) cell of the unreconstructed face", "10.1 per nm², or 18 for each (1×1) cell of the unreconstructed face"], "about": "r²SCAN+rVV10, on the lowest structures that a search on learned potentials and DFT's relaxations found. A mean or a change counts from the starting surface. RPBE, rev-vdW-DF2 and HSE06 are single points on the r²SCAN+rVV10 structures and lattice, and of those only rev-vdW-DF2 has dispersion. The cell keeps the untreated lattice, so a modified layer can be strained. Energies have no zero-point, thermal or spin–orbit terms, and none is a barrier. These values haven't been checked against measurements. A rebuilt layer's shift of levels depends on the structure that its search ended in, which all the methods share. In 76 such layers a second search moved it by a mean 22% (0.24 eV) in r²SCAN+rVV10, and by up to 2 eV, with a change of sign. It moved 78 plain overlayers' shifts by a mean 4%, and seven of those by 0.05 to 0.5 eV."}], "members": [{"member": "0.6 per nm², or 1 for each (1×1) cell of the unreconstructed face", "r²SCAN+rVV10": -0.13, "RPBE": -0.11, "rev-vdW-DF2": -0.12, "HSE06": -0.12}, {"member": "1.7 per nm², or 3 for each (1×1) cell of the unreconstructed face", "r²SCAN+rVV10": -0.34, "RPBE": -0.29, "rev-vdW-DF2": -0.32, "HSE06": -0.32}, {"member": "3.4 per nm², or 6 for each (1×1) cell of the unreconstructed face", "r²SCAN+rVV10": 0.01, "RPBE": 0.04, "rev-vdW-DF2": 0.0, "HSE06": 0.06}, {"member": "5.1 per nm², or 9 for each (1×1) cell of the unreconstructed face", "r²SCAN+rVV10": 0.09, "RPBE": 0.14, "rev-vdW-DF2": 0.07, "HSE06": 0.16}, {"member": "6.8 per nm², or 12 for each (1×1) cell of the unreconstructed face", "r²SCAN+rVV10": 0.04, "RPBE": 0.08, "rev-vdW-DF2": 0.01, "HSE06": 0.12}, {"member": "10.1 per nm², or 18 for each (1×1) cell of the unreconstructed face", "r²SCAN+rVV10": 0.52, "RPBE": 0.57, "rev-vdW-DF2": 0.48, "HSE06": 0.63}], "agreement": {"margin": 0.03, "all methods": {"on_each_member's_sign": {"agree": 4, "disagree": 0, "too_close_to_tell": 2}, "on_each_pair's_order": {"agree": 14, "disagree": 0, "too_close_to_tell": 1}}, "RPBE against r²SCAN+rVV10": {"on_each_member's_sign": {"agree": 5, "disagree": 0, "too_close_to_tell": 1}, "on_each_pair's_order": {"agree": 14, "disagree": 0, "too_close_to_tell": 1}, "mean_difference": 0.04, "mean_absolute_difference_as_percent_of_the_mean_size": 21.2, "mean_absolute_difference_in_changes_between_members_as_percent_of_their_mean_size": 4.4}, "rev-vdW-DF2 against r²SCAN+rVV10": {"on_each_member's_sign": {"agree": 4, "disagree": 0, "too_close_to_tell": 2}, "on_each_pair's_order": {"agree": 14, "disagree": 0, "too_close_to_tell": 1}, "mean_difference": -0.0117, "mean_absolute_difference_as_percent_of_the_mean_size": 11.5, "mean_absolute_difference_in_changes_between_members_as_percent_of_their_mean_size": 8.6}, "HSE06 against r²SCAN+rVV10": {"on_each_member's_sign": {"agree": 5, "disagree": 0, "too_close_to_tell": 1}, "on_each_pair's_order": {"agree": 14, "disagree": 0, "too_close_to_tell": 1}, "mean_difference": 0.0567, "mean_absolute_difference_as_percent_of_the_mean_size": 30.1, "mean_absolute_difference_in_changes_between_members_as_percent_of_their_mean_size": 14.0}}}, {"quantity": "the energy to take off H₂O(g), in eV", "methods_and_checks": ["r²SCAN+rVV10. Each value is one local removal from the lowest structure that a search found, with ligands from within 5 Å. What stays behind was only relaxed, so a value is an upper bound, and can jump by several eV between members with the atom that was within reach and how well its hole heals. All the methods share those structures, so their agreement doesn't make such a jump a trend in etching. None has been checked against a measurement. RPBE, rev-vdW-DF2 and HSE06 are single points on the r²SCAN+rVV10 structures and lattice, and of those only rev-vdW-DF2 has dispersion. The cell keeps the untreated lattice, so a modified layer can be strained. Energies have no zero-point, thermal or spin–orbit terms, and none is a barrier."], "members": [{"member": "1.7 per nm², or 3 for each (1×1) cell of the unreconstructed face", "note": "Bonds cut: 3 In–O and 1 O–H. It had 1 of its 2 ligands, and took 1 from other atoms.", "r²SCAN+rVV10": 2.73, "RPBE": 1.88, "rev-vdW-DF2": 2.37, "HSE06": 2.35}, {"member": "3.4 per nm², or 6 for each (1×1) cell of the unreconstructed face", "note": "Bonds cut: 1 In–O. It had 2 of its 2 ligands already.", "r²SCAN+rVV10": 1.35, "RPBE": 0.69, "rev-vdW-DF2": 1.14, "HSE06": 1.13}, {"member": "5.1 per nm², or 9 for each (1×1) cell of the unreconstructed face", "note": "Bonds cut: 2 In–O and 1 O–H. It had 1 of its 2 ligands, and took 1 from other atoms.", "r²SCAN+rVV10": 1.19, "RPBE": 0.38, "rev-vdW-DF2": 0.94, "HSE06": 0.89}, {"member": "6.8 per nm², or 12 for each (1×1) cell of the unreconstructed face", "note": "Bonds cut: 1 In–O. It had 2 of its 2 ligands already.", "r²SCAN+rVV10": 1.1, "RPBE": 0.39, "rev-vdW-DF2": 0.91, "HSE06": 0.77}, {"member": "10.1 per nm², or 18 for each (1×1) cell of the unreconstructed face", "note": "Bonds cut: none. It had 2 of its 2 ligands already.", "r²SCAN+rVV10": 0.98, "RPBE": 0.55, "rev-vdW-DF2": 0.91, "HSE06": 0.78}], "agreement": {"margin": 0.03, "all methods": {"on_each_member's_sign": {"agree": 5, "disagree": 0}, "on_each_pair's_order": {"agree": 7, "disagree": 2, "too_close_to_tell": 1}}, "RPBE against r²SCAN+rVV10": {"on_each_member's_sign": {"agree": 5, "disagree": 0}, "on_each_pair's_order": {"agree": 7, "disagree": 2, "too_close_to_tell": 1}, "mean_difference": -0.692, "mean_absolute_difference_as_percent_of_the_mean_size": 47.1, "mean_absolute_difference_in_changes_between_members_as_percent_of_their_mean_size": 26.4}, "rev-vdW-DF2 against r²SCAN+rVV10": {"on_each_member's_sign": {"agree": 5, "disagree": 0}, "on_each_pair's_order": {"agree": 7, "disagree": 0, "too_close_to_tell": 3}, "mean_difference": -0.216, "mean_absolute_difference_as_percent_of_the_mean_size": 14.7, "mean_absolute_difference_in_changes_between_members_as_percent_of_their_mean_size": 17.1}, "HSE06 against r²SCAN+rVV10": {"on_each_member's_sign": {"agree": 5, "disagree": 0}, "on_each_pair's_order": {"agree": 9, "disagree": 0, "too_close_to_tell": 1}, "mean_difference": -0.286, "mean_absolute_difference_as_percent_of_the_mean_size": 19.5, "mean_absolute_difference_in_changes_between_members_as_percent_of_their_mean_size": 12.5}}}, {"quantity": "the energy to take off InF₃(g), in eV", "methods_and_checks": ["r²SCAN+rVV10. Each value is one local removal from the lowest structure that a search found, with ligands from within 5 Å. What stays behind was only relaxed, so a value is an upper bound, and can jump by several eV between members with the atom that was within reach and how well its hole heals. All the methods share those structures, so their agreement doesn't make such a jump a trend in etching. None has been checked against a measurement. RPBE, rev-vdW-DF2 and HSE06 are single points on the r²SCAN+rVV10 structures and lattice, and of those only rev-vdW-DF2 has dispersion. The cell keeps the untreated lattice, so a modified layer can be strained. Energies have no zero-point, thermal or spin–orbit terms, and none is a barrier."], "members": [{"member": "3.4 per nm², or 6 for each (1×1) cell of the unreconstructed face", "note": "Bonds cut: 5 In–O and 5 In–F. It had 1 of its 3 ligands, and took 2 from other atoms.", "r²SCAN+rVV10": 5.82, "RPBE": 2.94, "rev-vdW-DF2": 4.74, "HSE06": 4.49}, {"member": "5.1 per nm², or 9 for each (1×1) cell of the unreconstructed face", "note": "Bonds cut: 4 In–O and 4 In–F. It had 3 of its 3 ligands already.", "r²SCAN+rVV10": 5.26, "RPBE": 2.03, "rev-vdW-DF2": 4.09, "HSE06": 3.72}, {"member": "6.8 per nm², or 12 for each (1×1) cell of the unreconstructed face", "note": "Bonds cut: 4 In–O and 5 In–F. It had 2 of its 3 ligands, and took 1 from other atoms.", "r²SCAN+rVV10": 5.33, "RPBE": 2.58, "rev-vdW-DF2": 4.29, "HSE06": 4.0}, {"member": "10.1 per nm², or 18 for each (1×1) cell of the unreconstructed face", "note": "Bonds cut: 4 In–O and 6 In–F. It had 3 of its 3 ligands, but by the net change it left 1 of those behind, and took 1 from other atoms.", "r²SCAN+rVV10": 4.48, "RPBE": 1.19, "rev-vdW-DF2": 3.23, "HSE06": 3.01}], "agreement": {"margin": 0.03, "all methods": {"on_each_member's_sign": {"agree": 4, "disagree": 0}, "on_each_pair's_order": {"agree": 6, "disagree": 0}}, "RPBE against r²SCAN+rVV10": {"on_each_member's_sign": {"agree": 4, "disagree": 0}, "on_each_pair's_order": {"agree": 6, "disagree": 0}, "mean_difference": -3.04, "mean_absolute_difference_as_percent_of_the_mean_size": 58.2, "mean_absolute_difference_in_changes_between_members_as_percent_of_their_mean_size": 48.2}, "rev-vdW-DF2 against r²SCAN+rVV10": {"on_each_member's_sign": {"agree": 4, "disagree": 0}, "on_each_pair's_order": {"agree": 6, "disagree": 0}, "mean_difference": -1.14, "mean_absolute_difference_as_percent_of_the_mean_size": 21.7, "mean_absolute_difference_in_changes_between_members_as_percent_of_their_mean_size": 17.6}, "HSE06 against r²SCAN+rVV10": {"on_each_member's_sign": {"agree": 4, "disagree": 0}, "on_each_pair's_order": {"agree": 6, "disagree": 0}, "mean_difference": -1.42, "mean_absolute_difference_as_percent_of_the_mean_size": 27.1, "mean_absolute_difference_in_changes_between_members_as_percent_of_their_mean_size": 18.8}}}]}